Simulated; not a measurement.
{"series": "Local modes of an interstitial atom in hexagonal La₂O₃", "what_changes": "the atom, with its charge", "about": "These values are gathered from the members' own records, and the series may have further members that aren't given here. A pair of members is compared in the methods that have both. The methods disagree on it if two put it in opposite orders, each by more than any stated margin, and it's otherwise too close to tell if one is within that margin. Signs are counted likewise. A percentage is null where the mean size is within the margin. Agreement between methods doesn't show that they're right.", "quantities": [{"quantity": "the harmonic wavenumber of the highest local vibrational mode of the defect's light atoms and their neighbours, in cm⁻¹", "methods_and_checks": [{"for": ["H_i(+1)", "H_i(-1)"], "about": "Plane-wave PAW DFT in VASP, by finite displacements, in cells of 64 to 224 sites. Each method relaxes the defect itself, on one fixed lattice. A mode counts as local only outside the host's phonon bands, so a defect with none may still vibrate faster than one whose mode lies in a gap between them. Another method's value is for the mode that is highest in r²SCAN, though it may not be that method's own highest. It's r²SCAN's value times their ratio, which may be from a smaller cell or fewer k-points. A small v is a vacancy. For modes of H, r²SCAN passed a check against 43 measured lines, mostly stretches, in Si, Ge, III–V and II–VI compounds and oxides. Taking the anharmonic fundamental where one is given, it was 3.3% off on average and 12% at worst, and its changes between defects in one host were 15% off, with the right sign in all 61 that were over 3%. Ten of those stretches have only a harmonic value, which was 5% too high on average. With the same anharmonic shifts, HSE06 was about 4% off (mostly too high), PBEsol 6% (mostly too low) and RPBE 3%."}, {"for": ["O_i(0)"], "about": "Plane-wave PAW DFT in VASP, by finite displacements, in cells of 64 to 224 sites. Each method relaxes the defect itself, on one fixed lattice. A mode counts as local only outside the host's phonon bands, so a defect with none may still vibrate faster than one whose mode lies in a gap between them. Another method's value is for the mode that is highest in r²SCAN, though it may not be that method's own highest. It's r²SCAN's value times their ratio, which may be from a smaller cell or fewer k-points. A small v is a vacancy. For modes of heavier atoms, r²SCAN passed a check against 45 measured lines in semiconductors, with none in an oxide. It found no mode for one. Its harmonic values of the rest were 2.0% off on average and 9% at worst, and its changes between defects in one host were 8% off, with the right sign in 269 of the 270 that were over 3%. HSE06 was about 2% off, and PBEsol and RPBE 3 to 4% too low."}], "members": [{"member": "H_i(+1)", "note": "In r²SCAN it lies 536% above the host's phonon bands. The light atom with the largest share is H (94%), which is nearest to O at 0.97 Å and La at 2.42 Å. Its form may be metastable in r²SCAN.", "r²SCAN": 3512.0, "HSE06": 3587.0, "PBEsol": 3231.0, "RPBE": 3375.0}, {"member": "H_i(-1)", "note": "In r²SCAN it lies 79% above the host's phonon bands. The light atom with the largest share is H (94%), which is nearest to O at 2.56 Å and O at 2.56 Å.", "r²SCAN": 989.0, "HSE06": 1023.0, "PBEsol": 949.0, "RPBE": 960.0}, {"member": "O_i(0)", "note": "In r²SCAN it lies 70% above the host's phonon bands. The light atom with the largest share is O (50%), which is nearest to O at 1.45 Å and La at 2.45 Å.", "r²SCAN": 939.0, "HSE06": 1025.0, "PBEsol": 912.0, "RPBE": 894.0}], "agreement": {"margin": 10.0, "all methods": {"on_each_member's_sign": {"agree": 3, "disagree": 0}, "on_each_pair's_order": {"agree": 2, "disagree": 0, "too_close_to_tell": 1}}, "HSE06 against r²SCAN": {"on_each_member's_sign": {"agree": 3, "disagree": 0}, "on_each_pair's_order": {"agree": 2, "disagree": 0, "too_close_to_tell": 1}, "mean_difference": 65.0, "mean_absolute_difference_as_percent_of_the_mean_size": 3.6, "mean_absolute_difference_in_changes_between_members_as_percent_of_their_mean_size": 2.0}, "PBEsol against r²SCAN": {"on_each_member's_sign": {"agree": 3, "disagree": 0}, "on_each_pair's_order": {"agree": 3, "disagree": 0}, "mean_difference": -116.0, "mean_absolute_difference_as_percent_of_the_mean_size": 6.4, "mean_absolute_difference_in_changes_between_members_as_percent_of_their_mean_size": 9.9}, "RPBE against r²SCAN": {"on_each_member's_sign": {"agree": 3, "disagree": 0}, "on_each_pair's_order": {"agree": 3, "disagree": 0}, "mean_difference": -70.3, "mean_absolute_difference_as_percent_of_the_mean_size": 3.9, "mean_absolute_difference_in_changes_between_members_as_percent_of_their_mean_size": 4.2}}}]}